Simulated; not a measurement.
{"capacitor": "A film of polar (Pca2₁) Hf₀.₅Zr₀.₅O₂ (001), 8 cation planes thick, at the polar bulk's lattice, between Ti-ended TiN(111) electrodes, polarised upwards, with one added O atom between cation planes 1 and 2", "model": "It's a periodic stack at 0 K, which starts as one domain with abrupt, coherent interfaces, though the search may move their outermost anions. One slab of the electrode joins the film's top to the next image's bottom, which shorts the capacitor. The cell's area is 79.2 Å², each plane has 6 of the film's cations, and the electrodes are strained onto it. The alloy is one ordered arrangement, with the same composition in every layer, so its gap can differ from a random alloy's. Unless a change is named, the film starts stoichiometric, with each face ending in half of a plane of O, one for each outermost cation. Polarisation is counted from the cubic fluorite's, with every O kept between its two planes of cations.", "method": "Plane-wave PAW DFT in VASP 6.6.1 at 520 eV, with 2 irreducible k-points, Gaussian smearing of 0.15 eV and no spin. For each face the learned potential PET-MAD proposed structures, from a basin-hopping search of the registry and the outermost atoms' places, at one orientation of the electrode. Where it found several low ones, they were ranked by three DFT steps each, in a film of 6 cation planes whose middle was held as in the bulk. The whole stack's atoms and its third cell vector were then relaxed in r²SCAN+rVV10, with PET-MAD proposing the steps. Every other method is a single point on that structure. In that relaxed stack PET-MAD tried 24 places for the atom. PET-MAD can miss a charged form or a better site, so a last start was copied from the ion that DFT found in another of our calculations. After three DFT steps the potential's best starts, and then that one, had 0.61 eV and 0.00 eV over the one that was relaxed in r²SCAN+rVV10, as a neutral cell. The defect repeats every 79 Å² (1.3×10¹⁴ cm⁻²), with its nearest image 5.2 Å away. A defect can trade electrons with the electrodes, and a charged one is then a sheet of charge, which can cost more than a dilute one would. The O comes from O₂ at 0 K, with no zero-point energy or correction of the molecule's binding. Where atoms took each other's sites, the defect is given where it ended. The bands' shifts are those of the electrostatic potential at the cations. A barrier is the distance from the Fermi level to the film's band edge, extrapolated to its outermost cations along the straight line of the electrostatic potential at its middle's atoms, whose slope is the field. In a polar (001) fluorite that line is fitted with a tail from each face, which falls to 31% a plane, so its field is the one that the middle would have without the faces' distortions. r²SCAN+rVV10's edges are those of a crystal that repeats the film's middle, on a Γ-centred mesh and without spin–orbit coupling. A layer's offset is null where it lacks a fifth or more of the bulk's anions.", "known_errors": "These energies have no measured values to be checked against. Faces of nearly the same energy can have very different barriers, and the search can miss a lower one. Between HfO₂, Hf₀.₅Zr₀.₅O₂ and ZrO₂ on one electrode, beyond the usual shift between those films, 30% of the barriers differed by over 0.25 eV (14% of their mean), and the worst by 2.5 eV, which can reverse the change on switching. So such a difference may come from the face that was found, and not from the film or electrode.", "numerical_checks": "The relaxation took 8 DFT points, and left a largest force of 0.026 eV/Å. A single point with spin ended with moments of up to 0.32 µB, on Ti, and an energy 0.099 eV a cell lower.", "the_film's_bulk": {"lattice": "stress-free", "atoms_in_its_cell": 12, "that_cell's_r²SCAN+rVV10_edges_A": [5.245, 5.035, 5.057], "angles_deg": [90.0, 90.0, 90.0], "gaps_eV": {"r²SCAN+rVV10": 4.59, "PBEsol": 4.03, "LDA": 3.97, "RPBE": 4.14, "TASK": 5.33, "HSE06": 5.75}, "the_polar_phase's_r²SCAN+rVV10_polarisation_across_the_film_uC_per_cm2": 54.7, "its_PBEsol_optical_permittivity": 5.22}, "the_electrodes": {"crystal": "rock-salt TiN", "face": "Ti-ended TiN(111)", "r²SCAN+rVV10_bulk_a_b_c_A": [4.222, 4.222, 4.222], "principal_strains_to_fit_the_film_percent": [1.4, 1.2], "atomic_planes": 7, "atoms_in_its_first_plane": {"Ti": 10}}, "energy_to_make_it_eV": {"r²SCAN+rVV10": -3.08, "PBEsol": -2.79, "LDA": -3.22, "RPBE": -2.25, "the_methods_agree_in_sign": "yes", "PBEsol_on_a_finer_k-mesh": -2.8, "r²SCAN+rVV10_with_spin": -3.07}, "without_the_defect": {"outcome": "It stays polar, with 90% of the bulk's polarisation across its middle, though at a face it became distorted.", "r²SCAN+rVV10_barriers_at_the_bottom_and_top_eV": {"for_electrons": [0.93, 0.39], "for_holes": [3.65, 4.19]}, "r²SCAN+rVV10_upward_field_MV_per_cm": -3.1}, "r²SCAN+rVV10_surroundings": {"the_moved_or_added_atom": {"height_above_the_bottom_cation_plane_A": 2.21, "its_nearest_atoms_A": "Zr 2.07; Hf 2.11; Zr 2.25; O 2.26; O 2.37; O 2.42; O 2.44; Zr 2.46", "Bader_charge_e": -1.26}, "electrons_that_the_electrode's_own_atoms_gain_at_the_bottom_and_top_by_Bader": [-0.13, -0.04], "cation_planes_from_the_bottom": {"height_A": [0.0, 2.46, 4.99, 7.54, 10.08, 12.62, 15.14, 17.45], "cations'_offset_above_their_layer's_anions_A": [null, 0.26, 0.2, 0.21, 0.21, 0.22, 0.14, null], "that_offset_in_the_bulk_A": [0.29, 0.29, 0.29, 0.29, 0.29, 0.29, 0.29, 0.29], "states_at_the_Fermi_level_per_eV_and_cation": [0.16, 0.0071, 0.00072, 8.8e-05, 0.00035, 0.0064, 0.035, 0.28], "cations'_mean_Bader_charge_e": [2.28, 2.66, 2.68, 2.67, 2.67, 2.64, 2.54, 1.99], "that_offset_without_the_defect_A": [null, 0.25, 0.26, 0.26, 0.26, 0.26, 0.18, null], "the_defect's_shift_of_the_bands_against_the_Fermi_level_eV": [0.3, 0.48, 0.5, 0.51, 0.41, 0.25, 0.11, 0.02]}}, "r²SCAN+rVV10_structure": {"formula": "O97Hf24Zr24Ti40N30", "cell_A": [[5.245, 0.0, 0.0], [0.005, 15.105, 0.0], [0.889, -7.584, 30.015]], "only_these_atoms_are_printed": "those within 4.5 Å of the defect", "atoms_x_y_z_A": "O 1.69 12.03 -1.70; O 4.14 13.55 -1.52; Hf 5.11 14.96 -0.10; Hf 5.16 9.77 -0.02; Zr 2.60 12.47 0.16; O 3.40 10.69 0.60; O 0.72 11.42 0.72; O 3.50 0.76 0.85; O 1.42 14.05 0.96; O 4.11 8.37 1.05; O 4.24 13.54 1.17; O 1.43 8.87 1.24; O 2.42 12.29 2.21; Hf 0.34 12.50 2.46; Zr 2.87 14.69 2.50; Zr 2.71 10.08 2.50; O 1.92 1.37 3.17; O 4.47 10.92 3.21; O 4.56 0.77 3.30; O 3.81 8.57 3.64; O 1.15 8.68 3.77; O 1.27 13.87 3.79; O 3.96 13.50 3.87; O 1.54 11.08 3.90; Hf 5.24 9.98 4.94; Zr 2.50 12.52 5.10; O 3.53 10.93 5.83; O 0.86 11.43 6.14"}, "run_times": ["r²SCAN+rVV10 relaxation of the film's bulk crystal in VASP (12 atoms): 974 s on 32 vCPUs (AMD EPYC).", "r²SCAN+rVV10, PBEsol, LDA, RPBE, TASK band edges of the film's bulk crystal in VASP (12 atoms): 110 s on 32 vCPUs (AMD EPYC).", "HSE06 band edges of the film's bulk crystal in VASP (12 atoms): 2,856 s on 32 vCPUs (AMD EPYC).", "r²SCAN+rVV10 Berry phases and PBEsol optical permittivity of the film's bulk crystal in VASP (12 atoms): 1,084 s on 32 vCPUs (AMD EPYC).", "r²SCAN+rVV10 relaxation of an electrode's bulk crystal in VASP (8 atoms): 752 s on 16 vCPUs (AMD EPYC).", "r²SCAN+rVV10 relaxation and single points of a molecule in VASP (2 atoms): 313 s on 16 vCPUs (AMD EPYC).", "search for an interface's structure with the learned potential PET-MAD, 2 runs (142 atoms): 795 to 835 s each on 32 vCPUs (AMD EPYC).", "first relaxation of a capacitor with the learned potential PET-MAD, 8 runs (178 to 214 atoms): 18 to 47 s each on 8 vCPUs (AMD EPYC, Intel Xeon).", "r²SCAN+rVV10 relaxation of a capacitor in VASP, with steps from PET-MAD, 12 runs (178 to 215 atoms): 2,882 to 9,263 s each on 32 vCPUs (AMD EPYC, Intel Xeon).", "search for a defect's site with the learned potential PET-MAD (214 atoms): 108 s on 32 vCPUs (Intel Xeon).", "r²SCAN+rVV10 single point of a capacitor in VASP, with Bader charges by critic2, 2 runs (214 to 215 atoms): 2,504 to 4,690 s each on 32 vCPUs (AMD EPYC).", "PBEsol, LDA, RPBE single points of a capacitor in VASP, 2 runs (214 to 215 atoms): 2,857 to 4,223 s each on 32 vCPUs (AMD EPYC, Intel Xeon).", "PBEsol single point of a capacitor in VASP, 2 runs (214 to 215 atoms): 3,305 to 3,536 s each on 32 vCPUs (AMD EPYC, Intel Xeon).", "r²SCAN+rVV10 single point of a capacitor with spin in VASP, 2 runs (214 to 215 atoms): 5,934 to 7,065 s each on 32 vCPUs (AMD EPYC).", "TASK single point of a capacitor in VASP (214 atoms): 1,863 s on 32 vCPUs (AMD EPYC).", "r²SCAN+rVV10 band edges and Berry phase of a crystal that repeats the film's middle in VASP (12 atoms): 80 s on 32 vCPUs (AMD EPYC)."]}